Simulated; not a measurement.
{"formula": "Sc7Pt2Se2", "space_group": "Imm2", "property": "plasma frequency and Fermi velocity", "method": {"name": "r²SCAN", "program": "The DFT code and BoltzTraP2 26.3.1", "known_error": "In our tests on 28 metals, its plasma frequencies missed the measured ones by 13% in the median and were mostly too high, most of all in the magnets Fe and FeSn, at 1.7 and 2.6 times the measured."}, "notes": ["BoltzTraP2 interpolated the bands from 457 irreducible k-points. The sums over the Fermi surface are at 300 K, without spin–orbit coupling. The plasma frequency is Drude's, unscreened. All electrons are taken to have one mean free path λ, which isn't calculated. Correlations that make electrons heavier are left out.", "These are the figures of the magnetic order that is given, and can change much with that order."], "caution": "The crystal's structure or ground state is in some doubt; see the notes after the results.", "structure": {"cell": {"a": 3.695, "b": 14.064, "c": 8.759}, "sites": [["Sc", "2a", 0, 0, 0], ["Sc", "4d", 0, 0.122, 0.4076], ["Sc", "4d", 0, 0.3185, 0.6233], ["Sc", "4d", 0, 0.3638, 0.2563], ["Pt", "4d", 0, 0.2376, 0.9252], ["Se", "2a", 0, 0, 0.6559], ["Se", "2b", 0, 0.5, 0.7532]], "relaxed_in": "r²SCAN", "starting_structure": "a guess, made by putting other elements into another crystal's structure, and relaxing or resizing it with learned potentials"}, "values": {"plasma_frequency_eV": 2.12, "rms_fermi_velocity_1e5_m_per_s": 2.23, "resistivity_times_mean_free_path_1e-16_ohm_m2": 26.1, "lowest_plasma_frequency_eV": 0.85, "highest_plasma_frequency_eV": 3.37, "resistivity_times_mean_free_path_along_best_axis_1e-16_ohm_m2": 10.8, "resistivity_times_mean_free_path_along_worst_axis_1e-16_ohm_m2": 143, "spin_polarisation_of_current_percent": 17}, "ground_state": {"method": "r²SCAN", "program": "dft", "energy_above_hull_meV_per_atom": 0, "magnetic_order": "ferromagnetic", "kind_of_order_is_decided_in_this_method": false}, "notes_on_the_results": {"notes": ["The plasma frequency is 3.37 eV along a, 1.18 along c and 0.85 along b, with a root mean square of 2.12.", "The resistivity times λ is 10.8 × 10⁻¹⁶ Ω m² along a, 66.3 along c and 143 along b, with a harmonic mean of 26.1.", "The mean plasma frequency is 1.62 eV for the majority spin and 1.36 eV for the minority spin, which add in squares. In these sums the two spins have 0.38 and 0.34 states per eV and atom, with root-mean-square velocities of 2.35 and 2.09 × 10⁵ m/s. With one relaxation time, the current's spin polarisation is 17%, in favour of the majority spin.", "The remaining notes are on the crystal's structure and ground state.", "The magnetic order is undecided, since the lowest states are too close to rank with confidence. DFT often gives a metal weak moments that the real one lacks, so this one's may not be real."]}, "run_times": {"this_property": ["r²SCAN single point with band energies, 5 runs (11 atoms, 432 k-points, spin-polarised): from 46 s (bands at 76 k-points) to 93 s (bands at 457 k-points) on 16 vCPUs (AMD EPYC), summing to 5.9 min.", "BoltzTraP2, band interpolation and Boltzmann transport, 3 runs (11 atoms, 17 bands): from 6 s (76 irreducible k-points) to 8 s (457 irreducible k-points) on 4 vCPUs (AMD EPYC), summing to 21 s.", "Together these used 95 vCPU-minutes."]}}